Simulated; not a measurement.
{"formula": "Hf6Si2P", "space_group": "P-62m", "property": "Bader charges", "method": {"name": "r²SCAN, with Bader's analysis of the density", "program": "our DFT code", "known_error": "In our tests on over 100 crystals, our DFT code's and VASP's mean charges of an element differed by 0.01 e in the median, and by about 0.3 e at most, in perchlorates, where our DFT code's match a calculation with all the electrons."}, "notes": ["Sites are numbered by element in the order of the structure's list, and are given only where an element's atoms differ by 0.05 e or more.", "A Bader charge is not an oxidation state: in a salt it's usually smaller, and in an alloy it also counts how the atoms share the space.", "Our own script averages the atoms' charges, and gives any maximum of the density on a bond between two like atoms of a non-metal or metalloid to those atoms.", "Electrons between the atoms, as in an electride, count as an atom's unless the density has a maximum there.", "The values leave out spin–orbit coupling."], "structure": {"cell": {"a": 7.202, "c": 3.695}, "sites": [["Hf", "3f", 0.2545, 0, 0], ["Hf", "3g", 0.5959, 0, 0.5], ["Si", "2c", "1/3", "2/3", 0], ["P", "1b", 0, 0, 0.5]], "relaxed_in": "r²SCAN", "starting_structure": "a guess, made by putting other elements into a structure that a learned potential had relaxed, and scaling its cell"}, "values": {"mean_charges_e": {"Hf": 1.0, "Si": -1.94, "P": -2.13}, "charges_of_unlike_sites_e": {"Hf1": 0.91, "Hf2": 1.09}, "mean_basin_volumes_Å3": {"Hf": 16.4, "Si": 23.4, "P": 20.7}}, "ground_state": {"method": "r²SCAN", "program": "our DFT code", "energy_above_hull_meV_per_atom": 40, "magnetic_order": "none"}, "run_times": {"this_property": ["Our DFT code, r²SCAN single point with Bader charges (9 atoms, 637 k-points): 58 s on 4 vCPUs (Intel Xeon)."]}}